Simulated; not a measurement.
{"series": "A film of wurtzite AlN (0001), 8 cation planes thick, at the polar bulk's lattice, between two like electrodes, polarised upwards, with one N moved from the film's outermost layer into the electrode at the bottom face", "what_changes": "both electrodes", "about": "These values are gathered from the members' own records, and the series may have further members that aren't given here. A pair of members is compared in the methods that have both. The methods disagree on it if two put it in opposite orders, each by more than any stated margin, and it's otherwise too close to tell if one is within that margin. Signs are counted likewise. A percentage is null where the mean size is within the margin. Agreement between methods doesn't show that they're right.", "quantities": [{"quantity": "the energy to make the defect, in eV", "methods_and_checks": ["Each is a shorted, periodic stack at 0 K, relaxed in r²SCAN+rVV10 in VASP from one domain, with interfaces that the learned potential PET-MAD proposed. The other methods are single points on that structure. The electrodes are strained onto the film, by amounts and in cells that can differ between members. An alloy is one ordered arrangement. A stack with an electrode of pure Fe, Co or Ni has collinear spin, and any other has no spin, even if it's magnetic. A defect can trade electrons with the electrodes, and a charged one is then a sheet of charge, which can cost more than a dilute one would. These energies have no measured values to be checked against. Faces of nearly the same energy can have very different barriers, and the search can miss a lower one. Between HfO₂, Hf₀.₅Zr₀.₅O₂ and ZrO₂ on one electrode, beyond the usual shift between those films, 30% of the barriers differed by over 0.25 eV (14% of their mean), and the worst by 2.5 eV, which can reverse the change on switching. So such a difference may come from the face that was found, and not from the film or electrode."], "members": [{"member": "Al(111)", "note": "There is one in 58 Å², and the emptied site is -0.5 Å above the bottom cation plane and the atom is -4.9 Å above the bottom cation plane. Its cell has 58 Å², with an electrode strained by up to 3%. It has doubts on a distorted electrode.", "r²SCAN+rVV10": 1.85, "PBEsol": 1.53, "LDA": 1.65, "RPBE": 1.53}, {"member": "IrAl(110)", "note": "There is one in 83 Å², and the emptied site is -0.5 Å above the bottom cation plane and the atom is -3.4 Å above the bottom cation plane. Its cell has 83 Å², with an electrode strained by up to 6%. It has doubts on a distorted electrode and the k-mesh.", "r²SCAN+rVV10": 3.31, "PBEsol": 2.91, "LDA": 2.74, "RPBE": 3.59}, {"member": "Mo(110)", "note": "There is one in 42 Å², and the emptied site is -0.5 Å above the bottom cation plane and the atom is -3.5 Å above the bottom cation plane. Its cell has 42 Å², with an electrode strained by up to 1%. It has doubts on a distorted electrode.", "r²SCAN+rVV10": 3.23, "PBEsol": 2.55, "LDA": 2.53, "RPBE": 2.96}, {"member": "MoSi₂(110)", "note": "There is one in 75 Å², and the emptied site is -0.3 Å above the bottom cation plane and the atom is -3.3 Å above the bottom cation plane. Its cell has 75 Å², with an electrode strained by up to 3%. It has doubts on a distorted electrode.", "r²SCAN+rVV10": 3.6, "PBEsol": 3.11, "LDA": 3.19, "RPBE": 3.28}, {"member": "NiAl(110)", "note": "There is one in 42 Å², and the emptied site is -0.6 Å above the bottom cation plane and the atom is -3.5 Å above the bottom cation plane. Its cell has 42 Å², with an electrode strained by up to 6%. It has doubts on a distorted electrode.", "r²SCAN+rVV10": 4.0, "PBEsol": 3.5, "LDA": 3.77, "RPBE": 3.01}, {"member": "O-ended IrO₂(101)", "note": "There is one in 50 Å², and the emptied site is -0.5 Å above the bottom cation plane, the atom is -4.5 Å above the bottom cation plane and it has taken the site of one of the electrode's O, so the energy is that of an exchange, and not of an interstitial. Its cell has 50 Å², with an electrode strained by up to 4%. It has doubts on a distorted electrode and large moves of the atoms near its defect. ", "r²SCAN+rVV10": -1.86, "PBEsol": -1.73, "LDA": -1.71, "RPBE": -1.81}, {"member": "O-ended RuO₂(101)", "note": "There is one in 50 Å², and the emptied site is -0.5 Å above the bottom cation plane, the atom is -3.5 Å above the bottom cation plane and it has taken the site of one of the electrode's O, so the energy is that of an exchange, and not of an interstitial. Its cell has 50 Å², with an electrode strained by up to 4%. It has doubts on a distorted electrode and large moves of the atoms near its defect. ", "r²SCAN+rVV10": -1.91, "PBEsol": -1.79, "LDA": -1.74, "RPBE": -1.94}, {"member": "RhAl(110)", "note": "There is one in 83 Å², and the emptied site is -0.5 Å above the bottom cation plane and the atom is -3.0 Å above the bottom cation plane. Its cell has 83 Å², with an electrode strained by up to 6%. It has doubts on a distorted electrode and the k-mesh.", "r²SCAN+rVV10": 2.74, "PBEsol": 2.47, "LDA": 2.37, "RPBE": 2.76}, {"member": "RuAl(110)", "note": "There is one in 83 Å², and the emptied site is -0.6 Å above the bottom cation plane and the atom is -4.3 Å above the bottom cation plane. Its cell has 83 Å², with an electrode strained by up to 6%. It has doubts on a distorted electrode.", "r²SCAN+rVV10": 2.4, "PBEsol": 1.91, "LDA": 1.9, "RPBE": 2.23}, {"member": "W(110)", "note": "There is one in 42 Å², and the emptied site is -0.5 Å above the bottom cation plane and the atom is -3.5 Å above the bottom cation plane. Its cell has 42 Å², with an electrode strained by up to 2%. It has doubts on a distorted electrode.", "r²SCAN+rVV10": 3.74, "PBEsol": 3.05, "LDA": 2.99, "RPBE": 3.57}, {"member": "WSi₂(110)", "note": "There is one in 75 Å², and the emptied site is -0.8 Å above the bottom cation plane and the atom is -3.7 Å above the bottom cation plane. Its cell has 75 Å², with an electrode strained by up to 3%. It has doubts on a distorted electrode.", "r²SCAN+rVV10": 3.17, "PBEsol": 2.84, "LDA": 2.9, "RPBE": 2.82}], "agreement": {"margin": 0.05, "all methods": {"on_each_member's_sign": {"agree": 11, "disagree": 0}, "on_each_pair's_order": {"agree": 45, "disagree": 7, "too_close_to_tell": 3}}, "PBEsol against r²SCAN+rVV10": {"on_each_member's_sign": {"agree": 11, "disagree": 0}, "on_each_pair's_order": {"agree": 52, "disagree": 2, "too_close_to_tell": 1}, "mean_difference": -0.356, "mean_absolute_difference_as_percent_of_the_mean_size": 13.9, "mean_absolute_difference_in_changes_between_members_as_percent_of_their_mean_size": 14.3}, "LDA against r²SCAN+rVV10": {"on_each_member's_sign": {"agree": 11, "disagree": 0}, "on_each_pair's_order": {"agree": 51, "disagree": 3, "too_close_to_tell": 1}, "mean_difference": -0.335, "mean_absolute_difference_as_percent_of_the_mean_size": 13.6, "mean_absolute_difference_in_changes_between_members_as_percent_of_their_mean_size": 16.5}, "RPBE against r²SCAN+rVV10": {"on_each_member's_sign": {"agree": 11, "disagree": 0}, "on_each_pair's_order": {"agree": 48, "disagree": 4, "too_close_to_tell": 3}, "mean_difference": -0.206, "mean_absolute_difference_as_percent_of_the_mean_size": 9.3, "mean_absolute_difference_in_changes_between_members_as_percent_of_their_mean_size": 16.2}}}]}